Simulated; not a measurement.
{"material": "Pm-3m BaNbO₃(100) on Pbam PbZrO₃(001)", "family": "metals on semiconductors and insulators", "design": {"substrate": "PbZrO3", "film": "BaNbO3", "fit": 1}, "method": "One abrupt interface between two stoichiometric slabs in vacuum, at 0 K, with the film strained to the substrate. Indices are on the axes of each space group's standard setting. Each crystal was relaxed beforehand in r²SCAN+rVV10 in VASP. The learned potential PET-MAD ranked its faces and endings, and with D3 chose the arrangement, and but for magnetic metals and some other magnets set the film's thinning and inner displacements and each slab's far face, which DFT holds as they are. r²SCAN+rVV10 in our DFT code (PAW, 480 eV, dipole correction) relaxed up to 6 Å on each side of the interface, and the same atoms of each slab alone, for up to three pairs of endings. The values are those of the pair with the highest work of separation less the cost of its two cuts, which is the potential's less what the bare slabs gain in DFT. Band edges are those of the unstrained bulk crystals in HSE06, plus any spin–orbit shift from r²SCAN in VASP, lined up by the atoms' potentials in each slab's middle, and followed to the interface along any field there.", "check_against_measurements": {"summary": "The barriers were compared with published measurements on 249 pairs, whatever face was measured and with a pair's two barriers related by its measured gap, and were 0.45 eV off for electrons and 0.53 for holes (root mean square), with the largest misses on wide gaps. Their differences between two substrates under one metal beat predicting none, though for electrons only narrowly without the gaps of over 5 eV, but those between two metals on one substrate didn't: they were 0.44 eV off against 0.38, though 70% of those measured at 0.2 eV or more had the right sign. The works were compared with those of 62 pairs, mostly from liquid drops on ceramics or glass and then raised by 28% (the median by which the solid metals' calculated surface energies exceed their liquids' measured surface tensions), and were 0.76 J/m² too high on average, most of all on nitrides, SiC and diamond, and their differences were worse than predicting none (1.04 against 0.54 J/m²). The dipole is unchecked. Where two metals' barriers were calculated to differ by 0.65 eV or more, the measured difference was typically a third of that, so a ranking of metals is the calculation's, and may not hold in real contacts. The 25 electron barriers that were calculated at 0.6 eV or less, with 1.5 eV or more for holes, were 0.5 eV too low on average. About a fifth of the library was added after this comparison: most of its magnets, ordered alloys and semimetals, every crystal of over 24 atoms, and those with Pr, Nd or a noble gas. Eleven electron barriers with those metals, seven of them Cr's, were then 0.77 eV off, or 0.43 without Cr on BN, which was 2.2 eV too low. Three more were stopped unfinished.", "properties": {"electron barrier": {"bar": "missed, with an error in a change of substrate of 0.63 eV, against a bar of 0.40 and 1.31 for predicting no change", "least_change_taken_as_resolved": "0.65 eV"}, "hole barrier": {"bar": "missed, with an error in a change of substrate of 0.80 eV, against a bar of 0.40 and 1.71 for predicting no change", "least_change_taken_as_resolved": "0.8 eV"}}, "failed": {"a barrier's change between two metals on one substrate": "an error of 0.44 eV, against a bar of 0.40 and 0.38 for predicting no change", "work of separation": "an error in a change of 1.04 J/m², against a bar of 0.45 and 0.54 for predicting no change"}}, "known_limit": "Against measurements of liquid metals on crystals with a gap, this method's works of separation did worse than predicting no change. They are those of ideal, clean faces, and can be many times the measured ones, above all on diamond, SiC and nitrides.", "warnings": ["BaNbO₃ is taken to have no magnetic order, and so has no spin here, whether or not r²SCAN would give it a moment.", "Only those faces of PbZrO₃ that have small cells were tried, so it may have one of lower energy.", "Nothing tests how far the two crystals would react in time, or whether this interface could be grown. Other faces, endings or oxygen contents can give very different values."], "caution": "Some of these results are doubtful; see the notes after them.", "substrate": {"formula": "PbZrO3", "space_group": "Pbam", "lattice_lengths_A": [5.88, 11.804, 8.193], "face": "(001)", "cells_in_the_ending": 1, "outer_planes_before_relaxing": "O₄, Zr₄O₄ at 0.5 Å, Pb₄O₄ at 2.4 Å", "on_the_relaxed_bare_face": "each element's outermost atom lies at a depth of 0.0 Å for O, 0.4 Å for Zr and 2.2 Å for Pb", "hse06_gap_eV": 3.53, "r2scan_rvv10_gap_without_spin_orbit_coupling_eV": 3.12, "spin_orbit_coupling_included": true, "bare_ionisation_energy_eV": 5.81, "bare_electron_affinity_eV": 2.28}, "film": {"formula": "BaNbO3", "space_group": "Pm-3m", "lattice_lengths_A": [4.087, 4.087, 4.087], "face": "(100)", "cells_in_the_ending": 1, "outer_planes_before_relaxing": "BaO, NbO₂ at 2.0 Å", "on_the_relaxed_bare_face": "each element's outermost atom lies at a depth of 0.0 Å for O, 0.1 Å for Ba and 1.9 Å for Nb", "note": "The lattice lengths are the unstrained crystal's, and the bare levels the strained film's.", "bare_work_function_eV": 2.16}, "fit": "4 cells of BaNbO₃(100) on 1 of PbZrO₃(001), with [011] along [100], in 69.4 Å² and 180 atoms; the film is strained by +2.1% and +1.7% in the plane and −0.9% along its normal", "values": {"electron_barrier_eV": 0.02, "hole_barrier_eV": 3.51, "work_of_separation_J_per_m2": 2.55, "shortest_distance_across_A": 2.1, "interface_dipole_eV": -0.15}, "standard_errors": {"work_of_separation_J_per_m2": 0.01, "electron_barrier_eV": 0.2, "hole_barrier_eV": 0.2, "interface_dipole_eV": 0.21}, "definitions": {"electron_barrier_eV": "The substrate's conduction edge less the Fermi level.", "hole_barrier_eV": "The Fermi level less the substrate's valence edge.", "work_of_separation_J_per_m2": "The energy to part the interface into two relaxed slabs, with the film still strained.", "shortest_distance_across_A": "The shortest distance between an atom of the substrate and one of the film.", "interface_dipole_eV": "How far joining raises the film's levels against the substrate's, from where a common vacuum level puts them.", "standard_errors": "Rough allowances for tied endings, a field in a slab, charge in r²SCAN's bands or a semimetal's gap on the k-mesh. They aren't statistical, and leave out the method's own error."}, "search": ["the learned potential PET-MAD, with D3's dispersion, relaxed 48 placings of 6 pairs of endings, and has a work of separation of 2.83 J/m² for this one", "PbZrO₃ ends, before relaxing and in one cell of its face, in O₄, Zr₄O₄ at 0.5 Å, Pb₄O₄ at 2.4 Å", "BaNbO₃ ends, before relaxing and in one cell of its face, in BaO, NbO₂ at 2.0 Å"], "other_endings": ["in the same DFT with PbZrO₃ ending in Zr₄O₄, O₄ at 0.5 Å, Pb₄O₄ at 2.3 Å, which ranks 0.03 J/m² behind: electron barrier −0.07 eV, hole barrier 3.60 eV, dipole −0.02 eV and work of separation 2.53 J/m², with a bare ionisation energy of 5.78 eV for PbZrO₃ and O–Zr nearest across (its joined cell's furthest atom, of O, moved 0.21 Å; less sure, for charge in r²SCAN's own bands and a negative barrier)", "in the same DFT with BaNbO₃ ending in NbO₂, BaO at 2.0 Å, which ranks 0.28 J/m² behind: electron barrier 0.44 eV, hole barrier 3.10 eV, dipole −0.20 eV and work of separation 2.30 J/m², with a bare work function of 2.52 eV for BaNbO₃ and Nb–O nearest across (its joined cell's furthest atom, of O, moved 0.57 Å; less sure, for an unsettled relaxation)", "another pair of endings ties with the first, in this ranking or in the potential's alone, so its values could have come first"], "bonding": "shortest distance across 2.10 Å (O–Zr, the film's atom first); contacts within 1.17 times their covalent radii and 0.7 Å of both atoms' shortest: O–Zr 5.8 per nm² at 2.10–2.11 Å, Ba–O 23.0 per nm² at 2.77–3.18 Å", "structure": {"cell_A": [[5.88, 0.0, 0.0], [0.0, 11.804, 0.0], [0.0, 0.0, 50.4]], "symbols": "Pb Pb Pb Pb O O O O O O O O Zr Zr Zr Zr O O O O Pb Pb Pb Pb O O O O O O O O Zr Zr Zr Zr O O O O Pb Pb Pb Pb O O O O O O O O Zr Zr Zr Zr O O O O Pb Pb Pb Pb O O O O O O O O Zr Zr Zr Zr O O O O Pb Pb Pb Pb O O O O O O O O Zr Zr Zr Zr O O O O Pb Pb Pb Pb O O O O O O O O Zr Zr Zr Zr O O O O Nb O O Ba O Nb O O Ba O Nb O O Ba O Nb O O Ba O Nb O O Ba O Nb O O Ba O Nb O O Ba O Nb O O Ba O Nb O O Ba O Nb O O Ba O Nb O O Ba O Nb O O Ba O", "substrate_atoms": 120, "positions_from_the_learned_potential_A": [[0.82, 1.59, 7.69], [4.79, 10.03, 8.03], [3.76, 4.32, 7.69], [1.85, 7.67, 8.04], [1.24, 9.85, 8.0], [4.61, 2.26, 8.16], [4.18, 7.85, 8.0], [1.67, 3.64, 8.16], [0.28, 0.32, 9.59], [3.23, 5.58, 9.59], [0.26, 6.09, 9.83], [3.19, 11.62, 9.83], [4.49, 7.27, 9.96], [1.43, 4.41, 10.1], [4.36, 1.49, 10.1], [1.54, 10.44, 9.96], [5.47, 9.19, 10.1], [0.03, 3.01, 10.6], [2.97, 2.89, 10.6], [2.53, 8.52, 10.1], [1.24, 1.54, 12.08], [4.63, 10.25, 12.1], [4.18, 4.36, 12.09], [1.69, 7.46, 12.1], [1.18, 10.56, 12.03], [4.71, 1.02, 12.11], [4.12, 7.15, 12.03], [1.77, 4.88, 12.11], [0.18, 2.82, 13.87], [5.7, 8.99, 13.87], [2.76, 8.72, 13.87], [3.12, 3.09, 13.87], [1.42, 4.43, 14.13], [4.46, 7.37, 14.13], [1.52, 10.34, 14.13], [4.36, 1.47, 14.13], [0.0, 5.9, 14.31], [2.94, 0.0, 14.31], [0.0, 0.0, 14.52], [2.94, 5.9, 14.52], [1.19, 1.45, 16.18], [4.69, 10.35, 16.18], [4.13, 4.45, 16.18], [1.75, 7.35, 16.18], [1.32, 9.95, 16.18], [4.56, 1.86, 16.18], [4.26, 7.76, 16.18], [1.62, 4.04, 16.18], [0.0, 0.0, 17.84], [2.94, 5.9, 17.84], [0.0, 5.9, 18.04], [2.94, 0.0, 18.04], [4.46, 7.37, 18.22], [1.42, 4.43, 18.22], [4.36, 1.47, 18.22], [1.52, 10.34, 18.22], [5.7, 8.99, 18.49], [0.18, 2.82, 18.49], [3.12, 3.09, 18.49], [2.76, 8.72, 18.49], [1.23, 1.52, 20.28], [4.65, 10.28, 20.28], [4.17, 4.38, 20.28], [1.71, 7.42, 20.28], [1.18, 10.69, 20.28], [4.7, 1.11, 20.28], [4.12, 7.01, 20.28], [1.76, 4.79, 20.28], [0.18, 2.82, 22.06], [5.7, 8.99, 22.06], [2.76, 8.72, 22.06], [3.12, 3.09, 22.06], [1.42, 4.43, 22.33], [4.46, 7.37, 22.33], [1.52, 10.34, 22.33], [4.36, 1.47, 22.33], [0.0, 5.9, 22.51], [2.94, 0.0, 22.51], [0.0, 0.0, 22.71], [2.94, 5.9, 22.71], [1.19, 1.45, 24.37], [4.69, 10.35, 24.37], [4.13, 4.45, 24.37], [1.75, 7.35, 24.37], [1.32, 9.95, 24.37], [4.56, 1.86, 24.37], [4.26, 7.76, 24.37], [1.62, 4.04, 24.37], [0.0, 0.0, 26.03], [2.94, 5.9, 26.03], [5.87, 5.9, 26.35], [2.94, 11.8, 26.34], [4.46, 7.38, 26.38], [1.42, 4.43, 26.39], [4.36, 1.48, 26.39], [1.52, 10.33, 26.38], [5.7, 8.99, 26.71], [0.18, 2.82, 26.71], [3.13, 3.09, 26.71], [2.76, 8.72, 26.71], [1.21, 1.54, 28.45], [4.67, 10.3, 28.44], [4.16, 4.41, 28.43], [1.73, 7.44, 28.45], [1.17, 10.64, 28.47], [4.72, 1.15, 28.47], [4.1, 7.05, 28.47], [1.78, 4.74, 28.47], [0.12, 2.88, 30.47], [5.77, 8.92, 30.48], [2.82, 8.78, 30.47], [3.05, 3.01, 30.49], [1.47, 4.47, 30.5], [4.41, 7.34, 30.51], [1.47, 10.37, 30.51], [4.41, 1.44, 30.51], [0.0, 5.9, 30.71], [2.95, 11.8, 30.71], [0.0, 11.8, 30.83], [2.94, 5.9, 30.84], [4.41, 1.48, 42.65], [2.94, 11.8, 42.71], [2.94, 2.95, 42.7], [1.47, 1.48, 40.8], [4.41, 1.47, 40.73], [4.42, 1.48, 38.69], [2.95, 11.8, 38.69], [2.95, 2.95, 38.69], [1.47, 1.47, 36.69], [4.41, 1.46, 36.67], [4.41, 1.48, 34.66], [2.94, 11.8, 34.65], [2.94, 2.95, 34.7], [1.47, 1.49, 32.6], [4.4, 1.57, 32.67], [4.41, 7.38, 42.65], [2.94, 5.9, 42.71], [2.94, 8.86, 42.7], [1.47, 7.38, 40.8], [4.41, 7.38, 40.73], [4.42, 7.38, 38.69], [2.95, 5.9, 38.69], [2.95, 8.85, 38.69], [1.47, 7.37, 36.69], [4.41, 7.36, 36.67], [4.42, 7.38, 34.66], [2.94, 5.9, 34.64], [2.94, 8.85, 34.7], [1.48, 7.39, 32.6], [4.43, 7.47, 32.67], [1.47, 4.43, 42.65], [0.0, 2.95, 42.71], [0.0, 5.91, 42.7], [4.41, 4.43, 40.8], [1.47, 4.42, 40.73], [1.48, 4.43, 38.69], [0.01, 2.95, 38.69], [0.0, 5.9, 38.69], [4.41, 4.43, 36.69], [1.48, 4.44, 36.67], [1.47, 4.42, 34.66], [0.0, 2.95, 34.71], [0.0, 5.9, 34.65], [4.41, 4.42, 32.6], [1.45, 4.33, 32.67], [1.47, 10.33, 42.65], [0.0, 8.85, 42.71], [0.0, 0.0, 42.7], [4.41, 10.33, 40.8], [1.47, 10.33, 40.73], [1.48, 10.33, 38.69], [0.01, 8.85, 38.69], [0.0, 0.0, 38.69], [4.42, 10.33, 36.69], [1.47, 10.34, 36.67], [1.48, 10.32, 34.66], [0.01, 8.85, 34.7], [0.0, 11.8, 34.64], [4.42, 10.32, 32.6], [1.49, 10.23, 32.67]], "relaxed_positions_A": [[0.82, 1.59, 7.69], [4.79, 10.03, 8.03], [3.76, 4.32, 7.69], [1.85, 7.67, 8.04], [1.24, 9.85, 8.0], [4.61, 2.26, 8.16], [4.18, 7.85, 8.0], [1.67, 3.64, 8.16], [0.28, 0.32, 9.59], [3.23, 5.58, 9.59], [0.26, 6.09, 9.83], [3.19, 11.62, 9.83], [4.49, 7.27, 9.96], [1.43, 4.41, 10.1], [4.36, 1.49, 10.1], [1.54, 10.44, 9.96], [5.47, 9.19, 10.1], [0.03, 3.01, 10.6], [2.97, 2.89, 10.6], [2.53, 8.52, 10.1], [1.24, 1.54, 12.08], [4.63, 10.25, 12.1], [4.18, 4.36, 12.09], [1.69, 7.46, 12.1], [1.18, 10.56, 12.03], [4.71, 1.02, 12.11], [4.12, 7.15, 12.03], [1.77, 4.88, 12.11], [0.18, 2.82, 13.87], [5.7, 8.99, 13.87], [2.76, 8.72, 13.87], [3.12, 3.09, 13.87], [1.42, 4.43, 14.13], [4.46, 7.37, 14.13], [1.52, 10.34, 14.13], [4.36, 1.47, 14.13], [0.0, 5.9, 14.31], [2.94, 0.0, 14.31], [0.0, 0.0, 14.52], [2.94, 5.9, 14.52], [1.19, 1.45, 16.18], [4.69, 10.35, 16.18], [4.13, 4.45, 16.18], [1.75, 7.35, 16.18], [1.32, 9.95, 16.18], [4.56, 1.86, 16.18], [4.26, 7.76, 16.18], [1.62, 4.04, 16.18], [0.0, 0.0, 17.84], [2.94, 5.9, 17.84], [0.0, 5.9, 18.04], [2.94, 0.0, 18.04], [4.46, 7.37, 18.22], [1.42, 4.43, 18.22], [4.36, 1.47, 18.22], [1.52, 10.34, 18.22], [5.7, 8.99, 18.49], [0.18, 2.82, 18.49], [3.12, 3.09, 18.49], [2.76, 8.72, 18.49], [1.23, 1.52, 20.28], [4.65, 10.28, 20.28], [4.17, 4.38, 20.28], [1.71, 7.42, 20.28], [1.18, 10.69, 20.28], [4.7, 1.11, 20.28], [4.12, 7.01, 20.28], [1.76, 4.79, 20.28], [0.18, 2.82, 22.06], [5.7, 8.99, 22.06], [2.76, 8.72, 22.06], [3.12, 3.09, 22.06], [1.42, 4.43, 22.33], [4.46, 7.37, 22.33], [1.52, 10.34, 22.33], [4.36, 1.47, 22.33], [0.0, 5.9, 22.51], [2.94, 0.0, 22.51], [0.0, 0.0, 22.71], [2.94, 5.9, 22.71], [1.19, 1.45, 24.37], [4.69, 10.35, 24.37], [4.13, 4.45, 24.37], [1.75, 7.35, 24.37], [1.32, 9.95, 24.37], [4.56, 1.86, 24.37], [4.26, 7.76, 24.37], [1.62, 4.04, 24.37], [0.0, 0.0, 26.03], [2.94, 5.9, 26.03], [5.88, 5.9, 26.27], [2.94, 11.8, 26.27], [4.46, 7.38, 26.42], [1.42, 4.43, 26.42], [4.36, 1.48, 26.42], [1.52, 10.33, 26.42], [5.68, 9.0, 26.68], [0.2, 2.8, 26.68], [3.14, 3.1, 26.68], [2.74, 8.7, 26.68], [1.21, 1.5, 28.5], [4.67, 10.3, 28.5], [4.15, 4.4, 28.5], [1.73, 7.41, 28.5], [1.17, 10.67, 28.46], [4.71, 1.13, 28.46], [4.11, 7.03, 28.46], [1.77, 4.77, 28.46], [0.14, 2.86, 30.4], [5.74, 8.95, 30.4], [2.8, 8.76, 30.4], [3.08, 3.04, 30.41], [1.47, 4.46, 30.54], [4.42, 7.35, 30.54], [1.48, 10.36, 30.54], [4.41, 1.45, 30.54], [0.0, 5.9, 30.67], [2.94, 11.8, 30.67], [0.0, 11.8, 30.8], [2.94, 5.9, 30.8], [4.41, 1.48, 42.66], [2.94, 11.8, 42.72], [2.94, 2.95, 42.72], [1.47, 1.48, 40.81], [4.41, 1.47, 40.75], [4.41, 1.48, 38.71], [2.94, 11.8, 38.71], [2.94, 2.95, 38.71], [1.47, 1.47, 36.7], [4.41, 1.46, 36.69], [4.41, 1.49, 34.67], [2.94, 11.8, 34.64], [2.94, 2.95, 34.7], [1.46, 1.48, 32.63], [4.4, 1.59, 32.64], [4.41, 7.38, 42.66], [2.94, 5.9, 42.72], [2.94, 8.86, 42.72], [1.47, 7.38, 40.81], [4.41, 7.37, 40.75], [4.41, 7.38, 38.71], [2.94, 5.9, 38.71], [2.94, 8.85, 38.71], [1.47, 7.37, 36.7], [4.41, 7.36, 36.69], [4.42, 7.39, 34.67], [2.94, 5.9, 34.63], [2.94, 8.85, 34.7], [1.48, 7.38, 32.63], [4.43, 7.49, 32.64], [1.47, 4.43, 42.66], [-0.0, 2.95, 42.72], [0.0, 5.91, 42.72], [4.41, 4.43, 40.81], [1.47, 4.42, 40.75], [1.47, 4.43, 38.71], [0.0, 2.95, 38.71], [0.0, 5.9, 38.71], [4.41, 4.43, 36.7], [1.47, 4.44, 36.69], [1.47, 4.42, 34.67], [0.0, 2.95, 34.7], [0.0, 5.9, 34.64], [4.4, 4.43, 32.63], [1.45, 4.31, 32.64], [1.47, 10.33, 42.66], [-0.0, 8.85, 42.72], [0.0, 0.0, 42.72], [4.41, 10.33, 40.81], [1.47, 10.33, 40.75], [1.47, 10.33, 38.71], [0.0, 8.85, 38.71], [0.0, 0.0, 38.71], [4.41, 10.33, 36.7], [1.47, 10.35, 36.69], [1.48, 10.32, 34.67], [0.0, 8.85, 34.7], [0.0, 11.8, 34.63], [4.42, 10.33, 32.63], [1.49, 10.21, 32.64]], "largest_force_eV_per_A": 0.06}, "notes_on_the_results": {"warnings": ["The Fermi level has reached r²SCAN's own conduction band, whose carriers hold it back, so the barriers are less sure. The edges are read just behind the relaxed atoms."]}, "run_times": ["structure search with the learned potential PET-MAD and D3 (180 atoms): 589 s on 16 vCPUs (AMD EPYC).", "r²SCAN+rVV10 potentials and edges of a bulk crystal in our DFT code (40 atoms): 16 s on 16 vCPUs (Intel Xeon).", "HSE06 band edges of a bulk crystal in our DFT code (40 atoms): 50 s on 60 vCPUs (AMD EPYC).", "r²SCAN+rVV10 relaxation of a slab in our DFT code, 4 runs (120 to 180 atoms): 118 to 840 s each on 16 vCPUs (AMD EPYC).", "r²SCAN+rVV10 single point of a slab in our DFT code, 2 runs (180 atoms): 445 to 451 s each on 60 vCPUs (AMD EPYC, Intel Xeon).", "r²SCAN+rVV10 single point of a slab in our DFT code, 2 runs (120 atoms): 149 to 384 s each on 16 vCPUs (AMD EPYC).", "r²SCAN+rVV10 relaxation of a slab in our DFT code, 5 runs (60 to 180 atoms): 217 to 6,992 s each on 16 vCPUs (AMD EPYC, Intel Xeon).", "r²SCAN+rVV10 single point of a slab in our DFT code, 2 runs (60 atoms): 157 to 261 s each on 16 vCPUs (AMD EPYC).", "r²SCAN+rVV10 single point of a slab in our DFT code (180 atoms): 1,789 s on 60 vCPUs (Intel Xeon)."]}